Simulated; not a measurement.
{"reaction": "WF6 + Si(OH)(CH3)(OSiH3)2 → W(OSi(CH3)(OSiH3)2)F5 + HF", "site": "Si(OH)(CH3)(OSiH3)2 stands for a silanol beside a methyl. The surface is a low-k SiOCH.", "what": "Exchange. It breaks W–F and H–O, and makes W–O and H–F.", "about": "In area-selective deposition, unwanted growth often starts at a few sites or flaws of the surface that should stay bare. This is one first reaction at such a site, of a precursor, a fragment of one, an inhibitor, a co-reactant or a by-product. The second reactant is a small molecule that stands for one site of a surface, and its other groups only cap the bonds that would go on into the solid. It's free in the gas, so it lacks the solid's stiffness, crowding and neighbouring sites, and a cap that bends round and binds can set a value or a trend. Each molecule is taken as a monomer, though some dimerise, as many of Al's do. The entropies and rates are those of two free molecules, so they don't give a chance of sticking to a surface. The reaction was listed by rule, so the same pair may react faster in another way, and its molecules may never have been made. A complex may be held by a cap, and needn't be the lowest. Formulas show which atoms were joined at the start, and no multiple bonds.", "method": {"program": "PySCF 2.15.1, in Gaussian basis sets with density fitting. Elements beyond Kr have scalar-relativistic core potentials, and lighter ones no relativity.", "search": "The learned potential OrbMol-v2 searched each molecule's shapes, conformers and spins. It sought the path from random guesses with the bonds half made, and by drawing the free molecules together, and followed each saddle down on both sides. Isomers of one complex are taken to interconvert freely.", "structures": "The lowest few forms of each molecule and the lowest path's saddles were relaxed in ωB97X-D3(BJ), in def2-TZVP with def2-SVP on C and H. So were that path's intermediates, and the reactants' complex and the deepest one where the potential binds them by over 34 kJ/mol, in one whole spin. That functional also gave the harmonic vibrations (by finite differences), the dipoles, the Mayer bond orders and the Hirshfeld charges, whose free atoms are spherical, spin-restricted Hartree–Fock ones.", "energies": "Single points on those structures in def2-TZVPD, with no counterpoise correction. ωB97M-V is the main method, and each molecule has the spin that is lowest in it. Open shells are unrestricted, and so is a singlet saddle, pair's complex or molecule with a partly filled d shell, where ωB97X-D3(BJ) finds that lower. Those states were tested for stability only in that functional, from which the others start. The d⁰ molecules of Cr, Ru and Os were tested too, unless a doubt says otherwise, but are taken as open shells only where all four functionals prefer that by 8 kJ/mol or more, since exact exchange favours it. Other singlet molecules are restricted and untested. r²SCAN has no exact exchange, and usually puts barriers too low. Spin–orbit coupling is left out, but for the levels of free O, OH and halogen atoms, which are from separate first-order PBE0 runs in our DFT code.", "thermal_terms": "Ideal gases at 1 bar, of rigid rotors with unscaled harmonic vibrations, each in one conformer. The entropy of modes under about 100 cm⁻¹ is damped by Grimme's formula. All the methods share these terms.", "rates": "Transition-state theory from the free reactants over each saddle, with Eckart's tunnelling. That is in series with their meeting, as hard spheres 5 Å across, and with the products' parting, by detailed balance with such a meeting (or for a single product, with its falling apart at kT/h). They're forward rates, in the limit of high pressure, with any complex in a steady state. An error of 10 kJ/mol changes one eightfold at 300 °C. The shared entropies' error can be tenfold too, and isn't in the spread."}, "known_errors": ["Against measurements on small molecules, ωB97M-V missed three of our five marks. Its reaction enthalpies are off by 7 kJ/mol on average (8%) in 27 cases with no transition metal, which passed, and by 20 (24%) in 14 with one, which missed. Its 16 rates of abstraction are off threefold on average, which passed. Its 12 other rates are off twentyfold, and their changes between like cases by 106%, which missed. The worst are its only two of transition metals: Ti(NMe2)4 with NH3 is ten million times too slow, for no known reason, and Fe(CO)4 with H2, which changes spin, 20,000 times too fast. Its 20 activation energies are off by 7 kJ/mol (42%), which missed. In that order CCSD(T), which lacks that Ti case, is off by 6%, 16%, elevenfold, eightfold and 21%. Four more cases have no calculated rate. Nearly all the rates are of silanes and germanes, and none is of Mo, W, Ru, Rh or Ir, nor of an exchange between centres, a silylation, an addition to an oxo or a transfer of O.", "In 47 random cases with a rate, most of them small, a separate search from other random starts gave one over ten times higher in 1 (2%), by 300,000 times, and over ten times lower in 2.", "DFT refines only the potential's lowest saddle for a stage, unless that fails. ", "No site's model was checked against a measurement on a surface. So a small difference between two sites may be chance."], "molecules": {"WF6": {"spin": "singlet", "reacting_bonds": ["W–F 1.84 Å, order 1.09"], "charges_e": ["W +0.99"], "dipole_D": 0.0, "symmetry_number": 24}, "Si(OH)(CH3)(OSiH3)2": {"spin": "singlet", "reacting_bonds": ["H–O 0.96 Å, order 0.93"], "dipole_D": 0.54, "symmetry_number": 1}, "W(OSi(CH3)(OSiH3)2)F5": {"spin": "singlet", "reacting_bonds": ["W–O 1.82 Å, order 1.29"], "charges_e": ["W +0.96"], "dipole_D": 3.74, "symmetry_number": 1}, "HF": {"spin": "singlet", "reacting_bonds": ["H–F 0.93 Å, order 0.97"], "dipole_D": 1.9, "symmetry_number": 1}}, "reaction_enthalpy_at_298_K_kJ_mol": {"ωB97M-V": -20.0, "PW6B95-D3(BJ)": -30.2, "PBE0-D3(BJ)": -23.9, "r²SCAN-D4": -13.2, "range": "17.0 kJ/mol, 78% of their mean size", "signs": "agree"}, "of_which_zero_point_kJ_mol": -4.5, "reaction_entropy_at_298_K_J_mol_K": -29.8, "ωB97M-V_reaction_free_energy_at_1_bar_kJ_mol": {"100 °C": -8.2, "200 °C": -4.3, "300 °C": -0.4, "400 °C": 3.5}, "paths": [{"whole_spin": "singlet", "tries": 200, "path": "The lowest found. A lower one may exist.", "stages": [{"saddle_between": "the reactants' complex and the products' complex, by descents on the potential, whose saddle is like this one", "imaginary_mode_cm-1": "358i", "enthalpy_over_the_free_reactants_at_298_K_kJ_mol": {"ωB97M-V": 45.2, "PW6B95-D3(BJ)": 40.2, "PBE0-D3(BJ)": 46.9, "r²SCAN-D4": 38.8, "range": "8.1 kJ/mol, 19% of their mean size", "signs": "agree"}, "of_which_zero_point_kJ_mol": 0.2, "entropy_at_298_K_J_mol_K": -196.7, "parting": ["W–F 2.23 Å, order 0.46", "H–O 1.28 Å, order 0.33"], "forming": ["W–O 2.00 Å, order 0.83", "H–F 1.07 Å, order 0.61"], "charge_on_the_first_reactants_atoms_e": -0.01, "structure_Å": "W 0.00 0.00 0.00; F 1.71 0.30 0.58; F -1.62 -0.05 -0.85; F -0.50 1.60 0.78; F -0.63 -0.55 1.64; F 0.42 1.68 -1.41; F 0.19 -1.88 0.00; C 2.49 -1.06 -3.95; H 1.74 -0.69 -4.67; H 3.07 -1.86 -4.44; H 3.19 -0.24 -3.71; Si 1.69 -1.71 -2.43; O 0.82 -0.43 -1.77; H 0.77 0.84 -1.97; O 0.67 -2.90 -2.77; Si -0.71 -3.68 -2.33; H -1.77 -2.69 -2.01; H -0.46 -4.56 -1.16; H -1.14 -4.51 -3.48; O 2.80 -2.15 -1.34; Si 3.03 -3.13 -0.03; H 2.80 -2.37 1.21; H 4.43 -3.61 -0.08; H 2.10 -4.29 -0.11"}], "lowest_complexes_found": [{"what": "the products' complex", "enthalpy_over_the_free_reactants_at_298_K_kJ_mol": {"ωB97M-V": -48.1, "PW6B95-D3(BJ)": -57.2, "PBE0-D3(BJ)": -51.1, "r²SCAN-D4": -43.6, "range": "13.6 kJ/mol, 27% of their mean size", "signs": "agree"}, "entropy_at_298_K_J_mol_K": -163.2, "parting": ["W–F 3.83 Å, order 0.02", "H–O 2.83 Å, order 0.00"], "forming": ["W–O 1.80 Å, order 1.37", "H–F 0.94 Å, order 0.92"], "charge_on_the_first_reactants_atoms_e": -0.09}]}], "rates": {"°C": [100, 200, 300, 400], "log10_rate_constant_cm3_per_molecule_and_s": {"ωB97M-V": [-23.1, -21.6, -20.7, -20.0], "PW6B95-D3(BJ)": [-22.4, -21.1, -20.2, -19.6], "PBE0-D3(BJ)": [-23.3, -21.8, -20.8, -20.1], "r²SCAN-D4": [-22.2, -20.9, -20.1, -19.5], "range": [1.1, 0.9, 0.7, 0.6]}, "ωB97M-V_log10_chance_per_collision": [-13.4, -12.0, -11.1, -10.4], "ωB97M-V_limited_at_300_°C_by": "a saddle", "ωB97M-V_tunnelling_factor_at_the_highest_saddle": [1.1, 1.1, 1.0, 1.0]}, "run_times": ["search over shapes, conformers and spins, with the learned potential OrbMol-v2, 4 runs (2 to 22 atoms): 12 to 109 s each on 4 vCPUs (AMD EPYC, Intel Xeon).", "ωB97X-D3(BJ) relaxations and vibrations, and single points in four functionals, in PySCF, 2 runs (7 to 17 atoms): 278 to 1,464 s each on 8 vCPUs (AMD EPYC).", "ωB97X-D3(BJ) relaxations and vibrations, and single points in four functionals, in PySCF (22 atoms): 3,617 s on 32 vCPUs (AMD EPYC).", "ωB97X-D3(BJ) relaxations and vibrations, and single points in four functionals, in PySCF (2 atoms): 10 s on 4 vCPUs (AMD EPYC).", "search for a reaction's path, with the learned potential OrbMol-v2, 2 runs (24 atoms): 730 to 1,154 s each on 16 vCPUs (AMD EPYC).", "ωB97X-D3(BJ) saddle search and vibrations, and single points in four functionals, in PySCF (24 atoms): 3,002 s on 32 vCPUs (AMD EPYC).", "ωB97X-D3(BJ) relaxation of a complex, its vibrations, and single points in four functionals, in PySCF (24 atoms): 4,746 s on 32 vCPUs (Intel Xeon)."]}